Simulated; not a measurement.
{"film": "amorphous Ga–Zn oxide (Ga:Zn = 5:1)", "defect": "an oxygen vacancy", "series": "Oxygen vacancies in amorphous Ga–Zn oxide (Ga:Zn = 5:1), from site to site", "method": "Plane-wave PAW DFT in our DFT code, at the one k-point (¼, ¼, ¼) and at the film's own fixed lattice. r²SCAN found the structures, with the middle of a smooth cutoff at 330 eV in the searches and then at 540 eV. HSE06, DD-PBE0 and HISS are single points at those structures, at 510 eV. DD-PBE0 has 1/ε∞ = 0.309 of exact exchange, by the film's calculated ε∞, and HISS is a double range-separated hybrid. An even number of electrons was relaxed without spin, and then tested for a lower magnetic state in r²SCAN, but in the hybrids only at saddles with a narrow gap. \"HSE06, relaxed\" is no single point, but has each structure converged again in HSE06. At each charge DFT relaxed starting structures about the site, and for a full shell that stayed there a learned potential proposed more. The lowest form at the site was taken, which needn't be the lowest in the cell. Where hops were searched, it then settled, step by step, into any lower minimum that it reaches with its electrons kept, either over less than 0.2 eV or, if that minimum is no hop away, by a way no higher than its lowest hop. Values are for the settled form unless they say otherwise. A vacancy lies at that O site of the perfect film which is left over when all O are matched to those by the least movement, so it can move while trapped electrons stay on some of the same metals. An ionised one often settles at another site, and its main level then includes that move. Annealing, which wasn't done, would let an ionised one find lower sites and the glass close up further about it, and so raise its levels. A hop moves an O or H by over 1.5 Å to another site, or changes what an H is bonded to. It keeps any trapped electrons at every minimum and saddle on its way, and in r²SCAN has a barrier back of at least 0.15 eV. Its barrier is r²SCAN's highest saddle over the start, with no zero-point energy or correction for images. Where it has several, those within 0.1 eV of that one were tested too, and some lower ones, as where its prefactor is large. Its rate adds the waiting time over any of them that lengthens the wait by a quarter or more in some method. An untested one may still be the slowest. A rate is along that one way, and counts no time in any minimum but the start. A hop's end may fall further. A single hop may be undone, so these aren't the activation energies of diffusion. Climbing-image nudged elastic bands (NEBs) ran towards the likeliest neighbouring minima. A saddle was sought at each hump, and any that converged was relaxed down both sides, until saddles, or NEBs with no hump, joined the two ends, or a few rounds had run. The lowest hops found are given, with each sort of end in turn. Rates are from harmonic transition-state theory with quantum modes and no thermal expansion, times Skodje and Truhlar's tunnelling factor for a parabolic barrier. A prefactor is one saddle's rate divided by exp(−barrier/kT), so it includes the zero-point energy, which the barrier leaves out. Every method's rate has r²SCAN's prefactor, in which any other mode within 15 cm⁻¹ of zero counts as 15. The modes are the whole cell's, at the lower cutoff. Structures and charges are r²SCAN's. In, Ga and Zn count as bonded to O within 2.65, 2.35 and 2.5 Å, and to H within 2.45, 2.2 and 2.25. A bond to O is broken or made if it passes that by 0.15 Å on both sides. Coordinates are in Å from the O, the vacant site, the H or the middle of two H.", "film's_making": "The film is modelled by 8 cubic, periodic and stoichiometric cells of 174 atoms, with no surface and no hydrogen of their own. A learned potential cooled each from a melt, at 10 K/ps from 1,900 to 700 K, at no pressure. r²SCAN relaxed the cells to zero pressure, though a cube keeps a shear stress of about 1 GPa, and aged them: it put a vacancy (neutral, and +2) or a proton at each O, or a hydride beside each metal atom, relaxed, undid that and relaxed again, and kept any form that was over 0.04 eV lower with no O–O or metal–metal bond. A wider search can still find lower ones. A sputtered or ALD film isn't made so, and its structure may differ.", "known_errors": "At 34 sites r²SCAN's search was repeated with twice the effort and another seed. Of their 50 lowest barriers, 37 stayed within 0.05 eV. The rest moved by a median of 24%, and three several-fold, mostly as the defect began in another form. At the full cutoff and with opposite finite differences, 12 hops' r²SCAN prefactors moved by 0.08 of a decade (root mean square; 20%), but the harmonic approximation itself wasn't tested. Converged again in cells eight times as large, in r²SCAN at the lower cutoff, 61 barriers moved by 0.10 eV (root mean square; 12% of their mean), and most where the defect rearranges the film widely. Nine more had saddles whose filled level lay over r²SCAN's conduction edge or within 0.3 eV of it, and at least four of those ionised. Even with their electrons kept at the defect, the nine fell by 25% on average (17% in HSE06 at those structures), and two by over 75%. At the same structures, 31 r²SCAN barriers differed in VASP by 0.05 eV (root mean square; 6%). Against the RPA at the same structures, 36 barriers of defects with H were on average 12% lower in r²SCAN, and 7 to 8% in HSE06 and DD-PBE0, while HISS's scattered by 12%. For 24 of bare vacancies, the root mean square difference was 5% in HSE06 and DD-PBE0, 10% in r²SCAN and 14% in HISS. ", "lab_check": "We found no measured barrier or rate that is known to be this defect's, so these values are unchecked. Models of films' anneals and transistors' drift that were built on like calculations have missed their tests against measurements.", "cell": {"atoms": "Ga60 Zn12 O102", "side_Å": 12.83, "film's_density_g/cm³": 5.2}, "site": "cell 5, site 145 (Ga3), an O that was chosen at random, apart from its cell's others", "charges": [{"charge": "+2", "start": {"vacant_O_site_in_the_perfect_film,_which_isn't_the_chosen_one": {"its_metals_(and_how_many_O_each_has)": "Ga at 1.86 Å (5 O), Ga at 1.87 Å (5 O), Ga at 2.06 Å (5 O), Zn at 2.43 Å (5 O)", "Bader_charge_e": -1.3, "electron's_potential_energy_over_the_mean_at_O_eV": 0.07}}, "search": "20 relaxations at neighbouring places, 100 NEBs and 87 saddles", "hops": [{"hop": "the vacancy moves", "saddles_on_the_way": 5, "at_the_highest": "a rearrangement on the way", "film's_change": {"furthest_move": "O by 1.88 Å", "move_over_0.5_Å": "7 O, 3 Zn and 4 Ga", "bonds_broken": "7 Ga–O and 5 Zn–O", "bonds_made": "6 Ga–O and 4 Zn–O"}, "saddle": {"its_unstable_mode_moves_most": "Zn", "moving_O's_metals": "Ga at 1.80 Å (4 O), Ga at 1.82 Å (4 O)", "atoms_within_3.5_Å_of_the_moving_O_xyz": "O 0.00 0.00 0.00; Ga 1.53 -0.89 0.33; Ga 0.24 0.75 -1.64; Zn -2.40 -1.26 -0.38; O 1.16 -2.33 -0.90; O -0.15 -1.24 2.52; O 2.82 0.18 -0.56; O -1.52 0.81 -2.35; O -2.86 0.42 0.33; O 1.14 2.31 -1.38; O 0.84 -0.47 -2.92; O -0.64 2.02 2.38; Ga -2.70 1.49 -1.13; Zn -1.19 0.28 3.19; O 2.40 -1.69 1.77; Ga 2.78 2.09 -0.12", "imaginary_wavenumber_cm⁻¹": 81}, "end": {"metals_about_the_emptied_site": "Ga2Zn"}, "end_over_the_start_eV": {"r²SCAN": -0.1, "HSE06": -0.11, "DD-PBE0": -0.18, "HISS": -0.25, "HSE06, relaxed": -0.1}, "barrier_eV": {"r²SCAN": 0.73, "HSE06": 0.69, "DD-PBE0": 0.67, "HISS": 0.6, "HSE06, relaxed": 0.7}, "barrier's_range_across_methods": {"eV": 0.13, "percent_of_their_mean": 20}, "repeats": [{"method": "Exact exchange with RPA correlation in our DFT code, on r²SCAN's orbitals, with a screening cutoff of 200 eV and at the same k-point and structures. The program warns of so coarse a mesh, but in one InGaZnO₄ cell a 2×2×2 one moved a level and two barriers by under 0.01 eV (about 1% of a barrier).", "barrier_eV": 0.76}], "zero-point_change_eV": 0.04, "other_saddles_that_slow_it": [{"over_r²SCAN's_highest_eV": {"r²SCAN": -0.01, "HSE06": 0.01, "DD-PBE0": 0.01, "HISS": 0.02}, "imaginary_wavenumber_cm⁻¹": 69, "zero-point_change_eV": 0.03, "prefactor_THz": {"100 °C": 2.2, "250 °C": 2.9, "400 °C": 3.2}}, {"over_r²SCAN's_highest_eV": {"r²SCAN": -0.06, "HSE06": -0.05, "DD-PBE0": -0.04, "HISS": -0.01}, "imaginary_wavenumber_cm⁻¹": 38, "zero-point_change_eV": 0.04, "prefactor_THz": {"100 °C": 0.39, "250 °C": 0.49, "400 °C": 0.54}}], "rates": {"100 °C": {"prefactor_THz": 1.3, "log10_of_the_rate_per_second": {"r²SCAN": 2.0, "HSE06": 2.4, "DD-PBE0": 2.7, "HISS": 3.4, "HSE06, relaxed": 2.3}, "range_in_decades": 1.4}, "250 °C": {"prefactor_THz": 1.8, "log10_of_the_rate_per_second": {"r²SCAN": 4.8, "HSE06": 5.1, "DD-PBE0": 5.3, "HISS": 5.8, "HSE06, relaxed": 5.1}, "range_in_decades": 1.0}, "400 °C": {"prefactor_THz": 2.1, "log10_of_the_rate_per_second": {"r²SCAN": 6.4, "HSE06": 6.6, "DD-PBE0": 6.8, "HISS": 7.1, "HSE06, relaxed": 6.6}, "range_in_decades": 0.7}}, "notes": ["Its rates count the other saddles given too, while the barrier and the prefactor beside them are those of r²SCAN's highest alone. A height over it is from single points at both saddles, as the search left them, with spin tested only at a narrow gap. Relaxed HSE06 takes HSE06's."]}, {"hop": "the vacancy moves", "saddles_on_the_way": 5, "at_the_highest": "a rearrangement on the way", "film's_change": {"furthest_move": "O by 2.48 Å", "move_over_0.5_Å": "4 O, 4 Ga and 1 Zn", "bonds_broken": "9 Ga–O and 1 Zn–O", "bonds_made": "9 Ga–O and 2 Zn–O"}, "saddle": {"its_unstable_mode_moves_most": "Ga", "moving_O's_metals": "Zn at 1.96 Å (4 O), Ga at 1.97 Å (5 O), Ga at 2.04 Å (5 O)", "atoms_within_3.5_Å_of_the_moving_O_xyz": "O 0.00 0.00 0.00; Zn -0.53 1.30 -1.36; Ga 1.05 1.30 1.05; Ga -1.31 -0.31 1.53; O 0.19 0.36 2.45; O 0.42 2.60 -0.14; Ga 1.52 -2.13 -0.53; O -2.11 -1.76 0.41; O 0.52 -2.66 0.83; O -2.50 0.96 -1.16; O 2.88 0.93 0.94; Ga -2.87 -0.86 -1.04; O 0.82 -2.47 -2.16", "imaginary_wavenumber_cm⁻¹": 143}, "end": {"metals_about_the_emptied_site": "Ga2Zn"}, "end_over_the_start_eV": {"r²SCAN": 1.17, "HSE06": 1.21, "DD-PBE0": 1.17, "HISS": 1.22, "HSE06, relaxed": 1.22}, "barrier_eV": {"r²SCAN": 2.02, "HSE06": 2.07, "DD-PBE0": 2.1, "HISS": 2.23, "HSE06, relaxed": 2.08}, "barrier's_range_across_methods": {"eV": 0.21, "percent_of_their_mean": 10}, "zero-point_change_eV": -0.02, "rates": {"100 °C": {"prefactor_THz": 8.4, "log10_of_the_rate_per_second": {"r²SCAN": -14.4, "HSE06": -15.0, "DD-PBE0": -15.4, "HISS": -17.2, "HSE06, relaxed": -15.2}, "range_in_decades": 2.8}, "250 °C": {"prefactor_THz": 8.0, "log10_of_the_rate_per_second": {"r²SCAN": -6.6, "HSE06": -7.0, "DD-PBE0": -7.3, "HISS": -8.6, "HSE06, relaxed": -7.2}, "range_in_decades": 2.0}, "400 °C": {"prefactor_THz": 7.8, "log10_of_the_rate_per_second": {"r²SCAN": -2.2, "HSE06": -2.6, "DD-PBE0": -2.8, "HISS": -3.8, "HSE06, relaxed": -2.7}, "range_in_decades": 1.6}}}, {"hop": "the vacancy moves", "saddles_on_the_way": 6, "film's_change": {"furthest_move": "O by 2.22 Å", "move_over_0.5_Å": "6 O, 6 Ga and 1 Zn", "bonds_broken": "7 Ga–O and 2 Zn–O", "bonds_made": "8 Ga–O and 3 Zn–O"}, "saddle": {"its_unstable_mode_moves_most": "O", "moving_O's_metals": "Ga at 1.90 Å (4 O), Ga at 1.93 Å (4 O), Zn at 2.18 Å (4 O)", "atoms_within_3.5_Å_of_the_moving_O_xyz": "O 0.00 0.00 0.00; Ga -0.64 -0.68 -1.66; Ga -0.61 -1.01 1.53; Zn 1.92 0.78 0.67; Ga -0.98 2.18 0.56; O 0.07 0.38 2.55; O -2.23 -1.23 0.70; O 0.67 0.20 -2.64; O 2.23 1.75 -0.93; Ga 0.76 2.04 -2.10; O -2.28 -0.08 -2.15; O -0.14 3.05 -0.75; O -2.73 1.86 0.21; O 0.36 -2.16 2.70; O 2.98 -0.37 1.78", "imaginary_wavenumber_cm⁻¹": 103}, "end": {"metals_about_the_emptied_site": "Ga3"}, "end_over_the_start_eV": {"r²SCAN": 2.03, "HSE06": 2.13, "DD-PBE0": 2.17, "HISS": 2.31, "HSE06, relaxed": 2.14}, "barrier_eV": {"r²SCAN": 2.26, "HSE06": 2.3, "DD-PBE0": 2.3, "HISS": 2.37, "HSE06, relaxed": 2.31}, "barrier's_range_across_methods": {"eV": 0.12, "percent_of_their_mean": 5}, "zero-point_change_eV": 0.02, "rates": {"100 °C": {"prefactor_THz": 4.3, "log10_of_the_rate_per_second": {"r²SCAN": -17.8, "HSE06": -18.4, "DD-PBE0": -18.5, "HISS": -19.4, "HSE06, relaxed": -18.6}, "range_in_decades": 1.6}, "250 °C": {"prefactor_THz": 5.1, "log10_of_the_rate_per_second": {"r²SCAN": -9.0, "HSE06": -9.4, "DD-PBE0": -9.5, "HISS": -10.2, "HSE06, relaxed": -9.6}, "range_in_decades": 1.1}, "400 °C": {"prefactor_THz": 5.5, "log10_of_the_rate_per_second": {"r²SCAN": -4.2, "HSE06": -4.5, "DD-PBE0": -4.5, "HISS": -5.0, "HSE06, relaxed": -4.6}, "range_in_decades": 0.9}}}]}, {"charge": "0", "start": {"vacant_O_site_in_the_perfect_film": {"its_metals_(and_how_many_O_each_has)": "Ga at 1.84 Å (4 O), Ga at 1.98 Å (5 O), Ga at 2.00 Å (5 O)", "Bader_charge_e": -1.32, "electron's_potential_energy_over_the_mean_at_O_eV": -0.05}, "trapped_electrons": {"of_the_highest_filled_level": "Ga with 3 O has 23% (and gains 0.79 e), Ga with 3 O has 14% (and gains 0.43 e)", "closest_of_those_metals": "Ga–Ga at 2.49 Å, against 3.18 in the perfect film"}}, "search": "16 relaxations at neighbouring places, 18 NEBs and 18 saddles", "ionising": "It can give electrons to the conduction band. In r²SCAN the lowest such way found has its top 0.58 eV over the start. That is only an upper bound, and has no rate, since the band lies well over its true edge at this k-point. That way is lower than any hop that was found at this charge, so in r²SCAN it would probably ionise first.", "hops": [{"hop": "the vacancy moves", "saddles_on_the_way": 1, "film's_change": {"furthest_move": "O by 2.79 Å", "move_over_0.5_Å": "3 O and 1 Ga", "bonds_broken": "3 Ga–O", "bonds_made": "5 Ga–O and 1 Zn–O"}, "saddle": {"its_unstable_mode_moves_most": "O", "moving_O's_metals": "Ga at 1.85 Å (4 O), Ga at 1.99 Å (4 O), Ga at 2.07 Å (4 O)", "atoms_within_3.5_Å_of_the_moving_O_xyz": "O 0.00 0.00 0.00; Ga 0.91 -0.32 1.58; Ga 0.90 0.15 -1.78; Ga -1.15 -1.50 -0.84; O -0.11 1.72 -2.14; O -2.25 -1.58 0.64; Ga -0.97 2.60 -0.74; O -2.06 -0.30 -2.02; O 2.60 0.51 1.23; O 1.38 -2.11 1.56; O 2.67 0.59 -1.62; O 0.11 3.15 0.58; O -0.83 -0.97 3.11", "imaginary_wavenumber_cm⁻¹": 207}, "end": {"trapped_electrons": {"of_the_highest_filled_level": "Ga with 3 O has 20% (and gains 0.64 e), Ga with 3 O has 19% (and gains 0.60 e)", "closest_of_those_metals": "Ga–Ga at 2.54 Å, against 3.16 in the perfect film"}, "metals_about_the_emptied_site": "Ga3"}, "end_over_the_start_eV": {"r²SCAN": 0.42, "HSE06": 0.44, "DD-PBE0": 0.45, "HISS": 0.54, "HSE06, relaxed": 0.44}, "barrier_eV": {"r²SCAN": 2.06, "HSE06": 2.26, "DD-PBE0": 2.43, "HISS": 2.67, "HSE06, relaxed": 2.27}, "barrier's_range_across_methods": {"eV": 0.61, "percent_of_their_mean": 26}, "zero-point_change_eV": -0.04, "rates": {"100 °C": {"prefactor_THz": 410.0, "log10_of_the_rate_per_second": {"DD-PBE0": -18.2}}, "250 °C": {"prefactor_THz": 390.0, "log10_of_the_rate_per_second": {"DD-PBE0": -8.8}}, "400 °C": {"prefactor_THz": 390.0, "log10_of_the_rate_per_second": {"DD-PBE0": -3.6}}}, "notes": ["At the saddle, in r²SCAN, HSE06, HISS and relaxed HSE06, the highest filled level lies over the conduction edge or within 0.3 eV of it, so in a larger cell the band may take its electrons."]}]}], "note_on_the_runs": "A run of rough relaxations has up to four, with the time of all and the steps of the longest.", "run_times": ["rough r²SCAN relaxations of a search, in our DFT code, 11 runs (173 atoms): 356 to 1,316 s each on 4 vCPUs (AMD EPYC, Intel Xeon).", "rough r²SCAN bands, with their saddles and descents, in our DFT code, 50 runs (173 atoms): 155 to 8,541 s each on 4 vCPUs (AMD EPYC, Intel Xeon).", "rough r²SCAN bands, with their saddles and descents, in our DFT code, 58 runs (173 atoms): 101 to 3,074 s each on 8 vCPUs (AMD EPYC, AMD EPYC 9755, Intel Xeon).", "rough r²SCAN bands, with their saddles and descents, in our DFT code, 10 runs (173 atoms): 21 to 67 s each on one H100.", "r²SCAN saddle search and single point, in our DFT code, 3 runs (173 atoms): 317 to 460 s each on 8 vCPUs (AMD EPYC, Intel Xeon).", "single points in HSE06, DD-PBE0, HISS, with the search for lower states, in our DFT code, 8 runs (173 atoms): 42 to 114 s each on one H100.", "HSE06 saddle search and single point, in our DFT code, 4 runs (173 atoms): 27 to 29 s each on one H100.", "r²SCAN relaxation and single point, in our DFT code, 3 runs (173 atoms): 184 to 286 s each on 8 vCPUs (AMD EPYC, Intel Xeon).", "HSE06 relaxation and single point, in our DFT code, 4 runs (173 atoms): 20 to 32 s each on one H100.", "the whole cell's rough r²SCAN force constants, by finite differences, in our DFT code, 10 runs (173 atoms): 169 to 210 s each on one H100.", "single point with r²SCAN, then the RPA, in our DFT code, 3 runs (173 atoms): 85 to 95 s each on one H100.", "r²SCAN saddle search and single point, in our DFT code, 2 runs (173 atoms): 15 to 16 s each on one H100.", "r²SCAN relaxation and single point, in our DFT code (173 atoms): 13 s on one H100.", "single points in r²SCAN, HSE06, DD-PBE0, HISS, with the search for lower states, in our DFT code, 5 runs (173 atoms): 39 to 45 s each on one H100."]}